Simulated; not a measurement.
{"material": "Fdd2 TiP₂S₆(100) on Pnma CaSnO₃(010)", "family": "junctions of semiconductors and insulators", "design": {"substrate": "CaSnO3", "film": "TiP2S6", "fit": 1}, "method": "One abrupt interface between two stoichiometric slabs in vacuum, at 0 K, with the film strained to the substrate. Indices are on the axes of each space group's standard setting. Each crystal was relaxed beforehand in r²SCAN+rVV10 in VASP. The learned potential PET-MAD ranked its faces and endings, and with D3 chose the arrangement, and but for magnetic metals and some other magnets set the film's thinning and inner displacements and each slab's far face, which DFT holds as they are. r²SCAN+rVV10 in our DFT code (PAW, 480 eV, dipole correction) relaxed up to 6 Å on each side of the interface, and the same atoms of each slab alone, for up to three pairs of endings. The values are those of the pair with the highest work of separation less the cost of its two cuts, which is the potential's less what the bare slabs gain in DFT. Band edges are those of the unstrained bulk crystals in HSE06, plus any spin–orbit shift from r²SCAN in VASP, lined up by the atoms' potentials in each slab's middle, and followed to the interface along any field there.", "check_against_measurements": {"summary": "The valence offsets were compared with published measurements on 103 pairs, whatever face was measured, and the conduction offsets on 40, many of them derived from measured gaps. They were 0.91 and 0.93 eV off (root mean square). Half of the valence offsets were within 0.38 eV, but 19 missed by over 1 eV, and the worst by 3.9 eV. Sorted afterwards, those with a face that is said to be made neutral by a partly filled plane, or with a warning of a field, did no better than predicting no change, and those with a gap of over 6 eV were about 1.2 eV off. The work and the dipole are unchecked. About a fifth of the library was added after this comparison: most of its magnets, ordered alloys and semimetals, every crystal of over 24 atoms, and those with Pr, Nd or a noble gas.", "properties": {"valence offset": {"bar": "missed, with a mean error in a change of 0.92 eV, against a bar of 0.35 and 1.76 for predicting no change", "least_change_taken_as_resolved": "0.95 eV"}, "conduction offset": {"bar": "missed, with a mean error in a change of 0.70 eV, against a bar of 0.35 and 1.42 for predicting no change", "least_change_taken_as_resolved": "0.95 eV"}}}, "known_limit": "Our DFT code often warns that a k-mesh, which is shifted off Γ, lacks the crystal's symmetry. For 107 bulk crystals with that warning, the HSE06 gaps were within 0.1 eV of VASP's. Its effect on the slabs is untested.", "warnings": ["Nothing tests how far the two crystals would react in time, or whether this interface could be grown. Other faces, endings or oxygen contents can give very different values."], "caution": "Some of these results are doubtful; see the notes after them.", "substrate": {"formula": "CaSnO3", "space_group": "Pnma", "lattice_lengths_A": [5.683, 7.885, 5.51], "face": "(010)", "cells_in_the_ending": 1, "outer_planes_before_relaxing": "O₂, Sn₂ at 0.4 Å, O₂ at 0.9 Å, Ca₂O₂ at 2.4 Å", "on_the_relaxed_bare_face": "each element's outermost atom lies at a depth of 0.0 Å for O, 0.4 Å for Sn and 2.3 Å for Ca", "hse06_gap_eV": 4.21, "r2scan_rvv10_gap_without_spin_orbit_coupling_eV": 3.25, "spin_orbit_coupling_included": true, "bare_ionisation_energy_eV": 7.57, "bare_electron_affinity_eV": 3.36}, "film": {"formula": "TiP2S6", "space_group": "Fdd2", "lattice_lengths_A": [7.633, 11.07, 21.064], "face": "(100)", "cells_in_the_ending": 1, "outer_planes_before_relaxing": "S₂, P at 1.2 Å, TiS₄ at 2.0 Å, P₂ at 3.0 Å (the cut goes through a plane of TiS₆, and leaves it partly filled, with S₂)", "on_the_relaxed_bare_face": "each element's outermost atom lies at a depth of 0.0 Å for S, 1.2 Å for P and 2.4 Å for Ti", "note": "The lattice lengths are the unstrained crystal's, and the bare levels the strained film's.", "hse06_gap_eV": 2.33, "r2scan_rvv10_gap_without_spin_orbit_coupling_eV": 1.57, "spin_orbit_coupling_included": false, "bare_ionisation_energy_eV": 7.09, "bare_electron_affinity_eV": 4.77}, "fit": "1 cell of TiP₂S₆(100) on 4 of CaSnO₃(010), with [010] along [100], in 125.3 Å² and 290 atoms; the film is strained by +4.6% and +2.7% in the plane and −2.5% along its normal", "values": {"valence_offset_eV": 0.31, "conduction_offset_eV": -1.57, "work_of_separation_J_per_m2": 0.21, "shortest_distance_across_A": 2.62, "interface_dipole_eV": -0.17, "alignment": "straddling (type I), with the lower conduction edge in TiP₂S₆ and the higher valence edge in TiP₂S₆"}, "standard_errors": {}, "definitions": {"valence_offset_eV": "The film's valence edge less the substrate's.", "conduction_offset_eV": "The film's conduction edge less the substrate's.", "work_of_separation_J_per_m2": "The energy to part the interface into two relaxed slabs, with the film still strained.", "shortest_distance_across_A": "The shortest distance between an atom of the substrate and one of the film.", "interface_dipole_eV": "How far joining raises the film's levels against the substrate's, from where a common vacuum level puts them."}, "search": ["the learned potential PET-MAD, with D3's dispersion, relaxed 32 placings of 2 pairs of endings, and has a work of separation of 0.22 J/m² for this one", "CaSnO₃ ends, before relaxing and in one cell of its face, in O₂, Sn₂ at 0.4 Å, O₂ at 0.9 Å, Ca₂O₂ at 2.4 Å", "TiP₂S₆ ends, before relaxing and in one cell of its face, in S₂, P at 1.2 Å, TiS₄ at 2.0 Å, P₂ at 3.0 Å (the cut goes through a plane of TiS₆, and leaves it partly filled, with S₂)"], "other_endings": ["in the same DFT with CaSnO₃ ending in Ca₂O₂, O₂ at 1.5 Å, Sn₂ at 2.0 Å, O₂ at 2.4 Å, which ranks 0.03 J/m² behind: valence offset −0.34 eV, conduction offset −2.23 eV, dipole +0.64 eV and work of separation 0.18 J/m², with a bare ionisation energy of 6.11 eV for CaSnO₃ and S–O nearest across (its joined cell's furthest atom, of S, moved 2.18 Å; less sure, for a rearranged joined cell and a rearranged bare slab)"], "bonding": "shortest distance across 2.62 Å (S–Sn, the film's atom first); contacts within 1.17 times their covalent radii and 0.7 Å of both atoms' shortest: S–Sn 0.8 per nm² at 2.62 Å", "structure": {"cell_A": [[0.0, 11.366, 0.0], [-11.02, -5.683, 0.0], [0.0, 0.0, 53.76]], "symbols": "Ca Ca O O O O Sn Sn O O Ca Ca O O O O Sn Sn O O Ca Ca O O O O Sn Sn O O Ca Ca O O O O Sn Sn O O Ca Ca O O O O Sn Sn O O Ca Ca O O O O Sn Sn O O Ca Ca O O O O Sn Sn O O Ca Ca O O O O Sn Sn O O Ca Ca O O O O Sn Sn O O Ca Ca O O O O Sn Sn O O Ca Ca O O O O Sn Sn O O Ca Ca O O O O Sn Sn O O Ca Ca O O O O Sn Sn O O Ca Ca O O O O Sn Sn O O Ca Ca O O O O Sn Sn O O Ca Ca O O O O Sn Sn O O Ca Ca O O O O Sn Sn O O Ca Ca O O O O Sn Sn O O Ca Ca O O O O Sn Sn O O Ca Ca O O O O Sn Sn O O S S P S S Ti S S P P S S S Ti S S S P P S S S Ti S S S P P S S S Ti S S S P P S S S Ti S S S P P S S S Ti S S S P P S S S Ti S S S P P S S S Ti S S S P P S S S Ti S S S P P S S Ti S S P S S", "substrate_atoms": 200, "positions_from_the_learned_potential_A": [[-2.63, 0.35, 7.03], [-5.64, 3.2, 7.03], [-2.28, 2.62, 6.84], [-0.47, 5.46, 6.85], [-4.47, 1.75, 8.41], [-3.79, 4.59, 8.41], [-5.49, 0.01, 8.8], [-2.77, 2.85, 8.8], [-1.05, 3.94, 9.22], [-1.71, 1.1, 9.22], [-2.68, 5.37, 10.79], [-0.07, 2.53, 10.79], [-3.33, 3.06, 10.78], [-4.94, 0.22, 10.78], [-1.67, 1.14, 12.32], [-1.09, 3.98, 12.32], [-2.76, 2.84, 12.74], [-5.51, 0.0, 12.74], [-3.84, 4.54, 13.17], [-4.42, 1.7, 13.17], [-2.83, 0.31, 14.72], [-5.43, 3.15, 14.72], [-2.19, 2.62, 14.72], [-0.57, 5.47, 14.72], [-4.42, 1.7, 16.26], [-3.84, 4.54, 16.26], [-5.51, 0.0, 16.69], [-2.76, 2.84, 16.69], [-1.09, 3.98, 17.11], [-1.67, 1.14, 17.11], [-2.68, 5.38, 18.66], [-0.08, 2.54, 18.66], [-3.32, 3.06, 18.66], [-4.94, 0.22, 18.66], [-1.66, 1.16, 20.17], [-1.11, 4.0, 20.17], [-2.76, 2.84, 20.63], [-5.51, -0.01, 20.62], [-3.85, 4.53, 21.08], [-4.42, 1.69, 21.08], [-2.87, 0.29, 22.66], [-5.45, 3.13, 22.69], [-2.15, 2.62, 22.57], [-0.59, 5.45, 22.59], [-4.32, 1.59, 24.15], [-3.92, 4.45, 24.2], [-5.6, 0.01, 24.52], [-2.65, 2.87, 24.52], [-1.01, 3.95, 24.96], [-1.74, 1.11, 24.96], [-2.63, 6.04, 7.03], [-5.64, -2.49, 7.03], [-2.28, 8.3, 6.84], [-0.47, -0.23, 6.85], [-4.47, 7.43, 8.41], [-3.79, -1.09, 8.41], [-5.49, 5.69, 8.8], [-2.77, 8.53, 8.8], [-1.05, 9.63, 9.22], [-1.71, 6.78, 9.22], [-2.68, -0.31, 10.79], [-0.07, 8.21, 10.79], [-3.33, 8.75, 10.78], [-4.94, 5.9, 10.78], [-1.67, 6.82, 12.32], [-1.09, 9.67, 12.32], [-2.76, 8.52, 12.74], [-5.51, 5.68, 12.74], [-3.84, -1.14, 13.17], [-4.42, 7.38, 13.17], [-2.83, 5.99, 14.72], [-5.43, -2.54, 14.72], [-2.19, 8.31, 14.72], [-0.57, -0.22, 14.72], [-4.42, 7.38, 16.26], [-3.84, -1.14, 16.26], [-5.51, 5.68, 16.69], [-2.76, 8.52, 16.69], [-1.09, 9.67, 17.11], [-1.67, 6.82, 17.11], [-2.68, -0.31, 18.66], [-0.08, 8.22, 18.66], [-3.32, 8.74, 18.66], [-4.94, 5.9, 18.66], [-1.65, 6.84, 20.18], [-1.1, 9.68, 20.17], [-2.75, 8.52, 20.62], [-5.51, 5.68, 20.62], [-3.85, -1.16, 21.07], [-4.41, 7.37, 21.07], [-2.86, 5.97, 22.67], [-5.4, -2.57, 22.67], [-2.17, 8.3, 22.58], [-0.61, -0.21, 22.57], [-4.32, 7.29, 24.21], [-3.92, -1.24, 24.19], [-5.6, 5.73, 24.53], [-2.64, 8.55, 24.54], [-1.01, 9.64, 24.97], [-1.74, 6.79, 24.97], [-8.14, 6.04, 7.03], [-0.13, 3.2, 7.03], [-7.79, -3.07, 6.84], [-5.98, -0.23, 6.85], [-9.98, -3.93, 8.41], [-9.3, -1.09, 8.41], [-11.0, -5.67, 8.8], [-8.28, -2.83, 8.8], [-6.56, -1.74, 9.22], [-7.22, 6.78, 9.22], [-8.19, -0.31, 10.79], [-5.58, 8.21, 10.79], [-8.84, -2.62, 10.78], [-10.45, 5.9, 10.78], [-7.18, 6.82, 12.32], [-6.6, -1.7, 12.32], [-8.27, -2.84, 12.74], [0.0, 0.0, 12.74], [-9.35, -1.14, 13.17], [-9.93, -3.98, 13.17], [-8.34, 5.99, 14.72], [-10.94, -2.54, 14.72], [-7.7, -3.06, 14.72], [-6.08, -0.22, 14.72], [-9.93, -3.98, 16.26], [-9.35, -1.14, 16.26], [0.0, 0.0, 16.69], [-8.27, -2.84, 16.69], [-6.6, -1.7, 17.11], [-7.18, 6.82, 17.11], [-8.19, -0.31, 18.66], [-5.59, 8.22, 18.66], [-8.83, -2.62, 18.66], [-10.45, 5.9, 18.66], [-7.16, 6.84, 20.17], [-6.62, -1.68, 20.16], [-8.26, -2.84, 20.63], [-0.01, -0.0, 20.62], [-9.36, -1.15, 21.09], [-9.93, -3.99, 21.08], [-8.36, 5.96, 22.67], [-10.9, -2.55, 22.67], [-7.68, -3.06, 22.58], [-6.09, -0.25, 22.57], [-9.85, -4.06, 24.19], [-9.43, -1.23, 24.21], [-0.09, 0.03, 24.52], [-8.17, -2.81, 24.54], [-6.52, -1.74, 24.97], [-7.24, 6.79, 24.96], [-8.14, 0.35, 7.03], [-0.13, 8.88, 7.03], [-7.79, 2.62, 6.84], [-5.98, 5.46, 6.85], [-9.98, 1.75, 8.41], [-9.3, 4.59, 8.41], [-11.0, 0.01, 8.8], [-8.28, 2.85, 8.8], [-6.56, 3.94, 9.22], [-7.22, 1.1, 9.22], [-8.19, 5.37, 10.79], [-5.58, 2.53, 10.79], [-8.84, 3.06, 10.78], [-10.45, 0.22, 10.78], [-7.18, 1.14, 12.32], [-6.6, 3.98, 12.32], [-8.27, 2.84, 12.74], [0.0, 5.68, 12.74], [-9.35, 4.54, 13.17], [-9.93, 1.7, 13.17], [-8.34, 0.31, 14.72], [-10.94, 3.15, 14.72], [-7.7, 2.62, 14.72], [-6.08, 5.47, 14.72], [-9.93, 1.7, 16.26], [-9.35, 4.54, 16.26], [0.0, 5.68, 16.69], [-8.27, 2.84, 16.69], [-6.6, 3.98, 17.11], [-7.18, 1.14, 17.11], [-8.19, 5.38, 18.66], [-5.59, 2.54, 18.66], [-8.83, 3.06, 18.66], [-10.45, 0.22, 18.66], [-7.16, 1.16, 20.18], [-6.61, 4.0, 20.18], [-8.27, 2.84, 20.63], [-0.0, 5.67, 20.63], [-9.36, 4.54, 21.05], [-9.94, 1.69, 21.06], [-8.37, 0.31, 22.69], [-10.9, 3.13, 22.66], [-7.74, 2.66, 22.6], [-6.07, 5.5, 22.57], [-9.87, 1.6, 24.17], [-9.48, 4.47, 24.11], [-0.09, 5.71, 24.55], [-8.23, 2.89, 24.59], [-6.53, 3.98, 24.86], [-7.22, 1.12, 24.84], [-2.87, 6.01, 46.92], [-10.58, -0.53, 46.46], [-1.39, 5.88, 45.72], [-8.56, 2.4, 45.29], [-0.8, 7.49, 44.59], [-9.85, 0.49, 44.55], [-1.88, 2.5, 44.84], [-5.24, 1.89, 44.85], [-1.6, 4.34, 44.06], [-7.1, 1.69, 44.08], [-10.84, -1.12, 43.04], [-3.12, -0.18, 43.3], [-7.76, -0.13, 43.46], [-3.55, 2.24, 43.07], [-7.28, 4.92, 42.95], [-3.24, 4.65, 42.91], [-10.77, 5.45, 42.92], [-7.06, 3.02, 42.29], [-1.56, 0.14, 42.06], [-5.32, 2.5, 41.38], [-8.63, -3.82, 41.42], [-1.9, 1.97, 41.26], [-9.04, 5.13, 41.22], [-1.82, 8.18, 41.12], [-8.69, 2.7, 41.14], [-5.24, 7.61, 41.06], [-1.55, 10.05, 40.38], [-7.06, 7.21, 40.19], [-10.76, 4.8, 39.51], [-3.14, 5.52, 39.49], [-7.33, 5.36, 39.43], [-3.52, 7.93, 39.35], [-7.33, -0.82, 39.28], [-3.15, -1.01, 39.19], [-10.77, -0.24, 39.2], [-7.05, -2.67, 38.54], [-1.54, 5.85, 38.31], [-5.26, 8.28, 37.64], [-8.66, 1.83, 37.65], [-1.82, 7.7, 37.56], [-9.04, -0.59, 37.5], [-1.83, 2.51, 37.42], [-8.65, -3.01, 37.35], [-5.25, 1.96, 37.34], [-1.55, 4.36, 36.66], [-7.06, 1.53, 36.47], [-10.76, -0.89, 35.79], [-3.14, -0.17, 35.78], [-7.33, -0.33, 35.71], [-3.52, 2.25, 35.63], [-7.33, 4.87, 35.56], [-3.15, 4.67, 35.47], [-10.77, 5.44, 35.48], [-7.05, 3.01, 34.82], [-1.54, 0.17, 34.59], [-5.26, 2.59, 33.93], [-8.66, -3.85, 33.93], [-1.82, 2.02, 33.84], [-9.04, 5.09, 33.78], [-1.83, 8.19, 33.7], [-8.65, 2.68, 33.63], [-5.25, 7.65, 33.62], [-1.55, 10.05, 32.94], [-7.05, 7.2, 32.75], [-10.76, 4.77, 32.06], [-3.22, 5.51, 31.84], [-7.31, 5.33, 32.02], [-3.52, 7.97, 31.9], [-7.44, -0.9, 31.92], [-3.12, -0.99, 31.71], [-10.88, -0.41, 31.69], [-7.07, -2.69, 31.07], [-1.56, 5.87, 30.74], [-5.25, 8.33, 30.2], [-8.76, 1.8, 30.45], [-1.75, 7.79, 30.15], [-9.04, -0.58, 30.08], [-2.11, 2.74, 29.53], [-8.59, -2.98, 29.77], [-5.29, 1.96, 30.38], [-1.52, 4.59, 28.9], [-7.06, 1.61, 29.38], [-10.67, -0.81, 28.18], [-7.24, -0.17, 28.45], [-4.28, 3.43, 28.71], [-6.24, 4.87, 28.64], [-3.03, 5.25, 27.72], [-6.95, 3.17, 27.81], [-5.24, 2.35, 26.93], [-8.8, 3.18, 27.07]], "relaxed_positions_A": [[-2.63, 0.35, 7.03], [-5.64, 3.2, 7.03], [-2.28, 2.62, 6.84], [-0.47, 5.46, 6.85], [-4.47, 1.75, 8.41], [-3.79, 4.59, 8.41], [-5.49, 0.01, 8.8], [-2.77, 2.85, 8.8], [-1.05, 3.94, 9.22], [-1.71, 1.1, 9.22], [-2.68, 5.37, 10.79], [-0.07, 2.53, 10.79], [-3.33, 3.06, 10.78], [-4.94, 0.22, 10.78], [-1.67, 1.14, 12.32], [-1.09, 3.98, 12.32], [-2.76, 2.84, 12.74], [-5.51, 0.0, 12.74], [-3.84, 4.54, 13.17], [-4.42, 1.7, 13.17], [-2.83, 0.31, 14.72], [-5.43, 3.15, 14.72], [-2.19, 2.62, 14.72], [-0.57, 5.47, 14.72], [-4.42, 1.7, 16.26], [-3.84, 4.54, 16.26], [-5.51, 0.0, 16.69], [-2.76, 2.84, 16.69], [-1.09, 3.98, 17.11], [-1.67, 1.14, 17.11], [-2.68, 5.38, 18.66], [-0.08, 2.54, 18.66], [-3.32, 3.06, 18.66], [-4.94, 0.22, 18.66], [-1.66, 1.15, 20.17], [-1.1, 3.99, 20.18], [-2.75, 2.84, 20.62], [-5.51, -0.01, 20.62], [-3.85, 4.52, 21.09], [-4.41, 1.68, 21.1], [-2.88, 0.29, 22.66], [-5.43, 3.13, 22.68], [-2.15, 2.62, 22.57], [-0.59, 5.45, 22.58], [-4.32, 1.6, 24.19], [-3.92, 4.45, 24.2], [-5.6, 0.01, 24.51], [-2.64, 2.88, 24.51], [-1.02, 3.96, 24.98], [-1.73, 1.12, 24.96], [-2.63, 6.04, 7.03], [-5.64, -2.49, 7.03], [-2.28, 8.3, 6.84], [-0.47, -0.23, 6.85], [-4.47, 7.43, 8.41], [-3.79, -1.09, 8.41], [-5.49, 5.69, 8.8], [-2.77, 8.53, 8.8], [-1.05, 9.63, 9.22], [-1.71, 6.78, 9.22], [-2.68, -0.31, 10.79], [-0.07, 8.21, 10.79], [-3.33, 8.75, 10.78], [-4.94, 5.9, 10.78], [-1.67, 6.82, 12.32], [-1.09, 9.67, 12.32], [-2.76, 8.52, 12.74], [-5.51, 5.68, 12.74], [-3.84, -1.14, 13.17], [-4.42, 7.38, 13.17], [-2.83, 5.99, 14.72], [-5.43, -2.54, 14.72], [-2.19, 8.31, 14.72], [-0.57, -0.22, 14.72], [-4.42, 7.38, 16.26], [-3.84, -1.14, 16.26], [-5.51, 5.68, 16.69], [-2.76, 8.52, 16.69], [-1.09, 9.67, 17.11], [-1.67, 6.82, 17.11], [-2.68, -0.31, 18.66], [-0.08, 8.22, 18.66], [-3.32, 8.74, 18.66], [-4.94, 5.9, 18.66], [-1.66, 6.83, 20.19], [-1.1, 9.67, 20.18], [-2.75, 8.52, 20.62], [-5.51, 5.67, 20.61], [-3.85, -1.16, 21.08], [-4.4, 7.36, 21.08], [-2.86, 5.97, 22.66], [-5.39, -2.56, 22.66], [-2.16, 8.3, 22.58], [-0.61, -0.21, 22.57], [-4.32, 7.3, 24.2], [-3.92, -1.24, 24.2], [-5.59, 5.73, 24.51], [-2.64, 8.56, 24.53], [-1.01, 9.65, 24.97], [-1.73, 6.8, 24.98], [-8.14, 6.04, 7.03], [-0.13, 3.2, 7.03], [-7.79, -3.07, 6.84], [-5.98, -0.23, 6.85], [-9.98, -3.93, 8.41], [-9.3, -1.09, 8.41], [-11.0, -5.67, 8.8], [-8.28, -2.83, 8.8], [-6.56, -1.74, 9.22], [-7.22, 6.78, 9.22], [-8.19, -0.31, 10.79], [-5.58, 8.21, 10.79], [-8.84, -2.62, 10.78], [-10.45, 5.9, 10.78], [-7.18, 6.82, 12.32], [-6.6, -1.7, 12.32], [-8.27, -2.84, 12.74], [0.0, 0.0, 12.74], [-9.35, -1.14, 13.17], [-9.93, -3.98, 13.17], [-8.34, 5.99, 14.72], [-10.94, -2.54, 14.72], [-7.7, -3.06, 14.72], [-6.08, -0.22, 14.72], [-9.93, -3.98, 16.26], [-9.35, -1.14, 16.26], [0.0, 0.0, 16.69], [-8.27, -2.84, 16.69], [-6.6, -1.7, 17.11], [-7.18, 6.82, 17.11], [-8.19, -0.31, 18.66], [-5.59, 8.22, 18.66], [-8.83, -2.62, 18.66], [-10.45, 5.9, 18.66], [-7.16, 6.84, 20.18], [-6.61, -1.69, 20.17], [-8.26, -2.85, 20.62], [-0.01, -0.0, 20.62], [-9.36, -1.16, 21.1], [-9.92, -4.0, 21.09], [-8.37, 5.97, 22.65], [-10.89, -2.55, 22.66], [-7.67, -3.06, 22.58], [-6.09, -0.24, 22.57], [-9.84, -4.07, 24.2], [-9.43, -1.23, 24.21], [-0.09, 0.03, 24.51], [-8.17, -2.81, 24.53], [-6.53, -1.74, 24.97], [-7.23, 6.8, 24.96], [-8.14, 0.35, 7.03], [-0.13, 8.88, 7.03], [-7.79, 2.62, 6.84], [-5.98, 5.46, 6.85], [-9.98, 1.75, 8.41], [-9.3, 4.59, 8.41], [-11.0, 0.01, 8.8], [-8.28, 2.85, 8.8], [-6.56, 3.94, 9.22], [-7.22, 1.1, 9.22], [-8.19, 5.37, 10.79], [-5.58, 2.53, 10.79], [-8.84, 3.06, 10.78], [-10.45, 0.22, 10.78], [-7.18, 1.14, 12.32], [-6.6, 3.98, 12.32], [-8.27, 2.84, 12.74], [0.0, 5.68, 12.74], [-9.35, 4.54, 13.17], [-9.93, 1.7, 13.17], [-8.34, 0.31, 14.72], [-10.94, 3.15, 14.72], [-7.7, 2.62, 14.72], [-6.08, 5.47, 14.72], [-9.93, 1.7, 16.26], [-9.35, 4.54, 16.26], [0.0, 5.68, 16.69], [-8.27, 2.84, 16.69], [-6.6, 3.98, 17.11], [-7.18, 1.14, 17.11], [-8.19, 5.38, 18.66], [-5.59, 2.54, 18.66], [-8.83, 3.06, 18.66], [-10.45, 0.22, 18.66], [-7.16, 1.15, 20.19], [-6.61, 3.99, 20.18], [-8.27, 2.84, 20.62], [-0.0, 5.67, 20.62], [-9.37, 4.53, 21.06], [-9.92, 1.68, 21.07], [-8.37, 0.3, 22.68], [-10.9, 3.14, 22.64], [-7.71, 2.64, 22.59], [-6.08, 5.49, 22.57], [-9.86, 1.6, 24.17], [-9.47, 4.47, 24.11], [-0.09, 5.71, 24.53], [-8.22, 2.89, 24.55], [-6.53, 3.98, 24.87], [-7.21, 1.13, 24.89], [-2.87, 5.95, 46.96], [-10.58, -0.6, 46.51], [-1.4, 5.82, 45.76], [-8.56, 2.33, 45.33], [-0.81, 7.43, 44.63], [-9.86, 0.43, 44.59], [-1.88, 2.43, 44.88], [-5.25, 1.82, 44.89], [-1.61, 4.28, 44.11], [-7.11, 1.62, 44.13], [-10.85, -1.18, 43.08], [-3.12, -0.25, 43.34], [-7.76, -0.2, 43.5], [-3.55, 2.18, 43.11], [-7.29, 4.86, 42.99], [-3.24, 4.58, 42.95], [-10.77, 5.39, 42.97], [-7.07, 2.96, 42.33], [-1.57, 0.08, 42.1], [-5.32, 2.43, 41.43], [-8.63, -3.89, 41.46], [-1.91, 1.91, 41.31], [-9.04, 5.07, 41.26], [-1.82, 8.12, 41.16], [-8.7, 2.64, 41.18], [-5.25, 7.55, 41.1], [-1.55, 9.98, 40.42], [-7.06, 7.15, 40.23], [-10.76, 4.73, 39.55], [-3.14, 5.45, 39.54], [-7.33, 5.29, 39.47], [-3.53, 7.87, 39.39], [-7.33, -0.88, 39.33], [-3.15, -1.07, 39.23], [-10.77, -0.3, 39.24], [-7.05, -2.74, 38.58], [-1.54, 5.79, 38.35], [-5.27, 8.21, 37.69], [-8.66, 1.77, 37.7], [-1.83, 7.64, 37.6], [-9.04, -0.66, 37.54], [-1.83, 2.45, 37.46], [-8.65, -3.07, 37.39], [-5.25, 1.9, 37.38], [-1.55, 4.3, 36.7], [-7.06, 1.46, 36.51], [-10.76, -0.95, 35.83], [-3.14, -0.23, 35.82], [-7.33, -0.39, 35.75], [-3.53, 2.18, 35.67], [-7.33, 4.8, 35.61], [-3.15, 4.61, 35.51], [-10.77, 5.38, 35.52], [-7.05, 2.95, 34.86], [-1.54, 0.1, 34.63], [-5.27, 2.53, 33.97], [-8.66, -3.91, 33.98], [-1.83, 1.96, 33.88], [-9.04, 5.03, 33.82], [-1.83, 8.13, 33.74], [-8.65, 2.61, 33.67], [-5.25, 7.58, 33.66], [-1.55, 9.98, 32.98], [-7.06, 7.14, 32.78], [-10.76, 4.7, 32.11], [-3.22, 5.46, 31.86], [-7.34, 5.28, 32.04], [-3.51, 7.91, 31.92], [-7.44, -0.93, 31.97], [-3.11, -1.04, 31.74], [-10.88, -0.41, 31.71], [-7.08, -2.74, 31.12], [-1.57, 5.82, 30.75], [-5.25, 8.29, 30.25], [-8.74, 1.77, 30.51], [-1.79, 7.74, 30.16], [-9.02, -0.61, 30.1], [-2.15, 2.69, 29.56], [-8.59, -3.02, 29.81], [-5.27, 1.88, 30.36], [-1.53, 4.52, 28.93], [-7.07, 1.59, 29.38], [-10.66, -0.87, 28.23], [-7.29, -0.19, 28.43], [-4.33, 3.4, 28.7], [-6.23, 4.84, 28.72], [-3.0, 5.18, 27.7], [-7.0, 3.17, 27.83], [-5.3, 2.36, 26.9], [-8.82, 3.25, 27.07]], "largest_force_eV_per_A": 0.051}, "notes_on_the_results": {"warnings": ["TiP₂S₆'s bare levels, and so the dipole, are those of its partly filled plane, and may be far from a real surface's. So may the line-up, where the crystals hardly bond.", "The joined cell has rearranged, moving an atom of Ti in TiP₂S₆ by 1.5 Å, and another search could end elsewhere.", "Alone, the slab of TiP₂S₆ has rearranged, moving an atom of Ti by 1.4 Å, much as in the joined cell. Its bare levels are that slab's, and the work is measured against it."]}, "run_times": ["structure search with the learned potential PET-MAD and D3 (290 atoms): 943 s on 16 vCPUs (AMD EPYC).", "r²SCAN+rVV10 potentials and edges of a bulk crystal in our DFT code, 2 runs (18 to 20 atoms): 6 to 48 s each on 16 vCPUs (AMD EPYC, Intel Xeon).", "HSE06 band edges of a bulk crystal in our DFT code (20 atoms): 8 s on 60 vCPUs (AMD EPYC).", "HSE06 band edges of a bulk crystal in our DFT code (18 atoms): 22 s on 16 vCPUs (AMD EPYC).", "r²SCAN+rVV10 relaxation of a slab in our DFT code, 5 runs (90 to 290 atoms): 78 to 2,222 s each on 16 vCPUs (AMD EPYC, Intel Xeon).", "r²SCAN+rVV10 single point of a slab in our DFT code, 5 runs (90 to 290 atoms): 55 to 506 s each on 16 vCPUs (AMD EPYC, Intel Xeon)."]}